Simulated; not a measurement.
{"title": "Ordered monolayers of R–CH=CH₂ (R = octadecyl) on Ge(111), with one H on each top Ge atom", "method": "Plane-wave PAW DFT in VASP 6.6.1, at 0 K with no vibrations. rev-vdW-DF2 relaxed the structures, and r²SCAN+rVV10, optB88-vdW and BEEF-vdW are single points on those. The three vdW-DFs use VASP's recommended PAW datasets at 500 eV, and r²SCAN+rVV10 harder ones at 600 eV. The single points have real-space projectors, a dipole correction and on a metal a finer mesh of k-points than the relaxations. Smearing is Gaussian, of 0.15 eV on a metal and otherwise 0.03, and energies are extrapolated to none. At each density, rigid molecules with extended chains were packed from random starts, the learned potential PET-MAD-S with D3 relaxed and varied the best of those, and DFT relaxed the lowest few. The free molecule is the lowest of up to four conformers, with its chain extended.", "known_errors": "This kind of calculation missed our marks against measured monolayers, each of which was compared at its measured density, or else at the one with the lowest energy per molecule. For 33 layers the change of work function was off by 0.5 to 0.6 eV (69 to 87%, by the functional), mostly too negative, which is about as poor as guessing one value. Only 8 of those were measured from a clean face, and there rev-vdW-DF2 was off by 0.4 eV (56%). The tilts of 22 were off by 23° (109%), mostly too large. The thicknesses of 13 were off by 18%, and the densities of 18 by 19%, both mostly too small. The energies are unchecked. A second, harder search of 55 random layers found a packing over 0.1 eV lower for 3 of them, by up to 0.3 eV (16%). It moved their changes of work function, which depend strongly on the packing, by about 0.14 eV (12%) on average, and by up to 1.6 eV. Finer k-points moved 16 layers' energies by at most 0.02 eV (0.3% on average). The layer is a perfect crystal with at most three molecules in its cell, on a flat face. So small a cell can space the heads unevenly, which overstates a layer's crowding. A real layer has disordered chains, domains and pinholes, and may rebuild the face, as thiolates do on Cu, Ag and Au by binding adatoms. The search started from the stated form of the head, with acidic protons free to move, so another form may be lower. No barrier to forming the layer, or to its falling apart, was calculated. The energies leave out the entropy that a gas loses on binding, and any solvent, so they don't by themselves say which density forms. ", "face": {"name": "Ge(111), with one H on each top Ge atom", "made": "The slab was cut from the bulk crystal, with 3 bilayers and an H-capped back. The lowest bilayer and its H are held. It keeps the lattice constants of r²SCAN+rVV10, and was relaxed again in each layer's own cell."}, "molecule": {"formula": "C₂₀H₄₀", "smiles": "C=CCCCCCCCCCCCCCCCCCC", "R": "octadecyl"}, "equation": "Ge–H* + R–CH=CH₂ → Ge–CH₂CH₂R*", "notation": "* marks what is on the face, and a negative energy is downhill from the clean face and the gas. A tilt is from the face's normal, and the thickness runs from the clean face's highest atom to each molecule's highest, both other than H, and is averaged over the cell's molecules. The change of work function is that of the vacuum level over the face, against that under the slab. It leaves out band bending.", "layers": [{"molecules_per_nm²": 4.81, "area_per_molecule_Å²": 20.8, "molecules_in_the_cell": 2, "k_points": "2×4", "energy_of_the_equation_per_molecule_eV": {"rev-vdW-DF2": -2.85, "r²SCAN+rVV10": -2.98, "optB88-vdW": -3.51, "BEEF-vdW": -2.24}, "energy_per_area_in_rev-vdW-DF2_eV_per_nm²": -13.7, "change_of_work_function_eV": {"rev-vdW-DF2": -0.9, "r²SCAN+rVV10": -0.9, "optB88-vdW": -0.91, "BEEF-vdW": -0.92}, "tilt_of_each_tail_degrees": [34, 34], "thickness_Å": 22.0, "gauche_bonds_within_the_cell's_tails": 0, "each_molecule's_bonds_to_the_face_Å": ["C–Ge 2.01", "C–Ge 2.01"], "packings_relaxed_with_the_potential": 80, "DFT's_other_packings_above_it_eV_per_molecule": [0.0, 0.03]}, {"molecules_per_nm²": 3.61, "area_per_molecule_Å²": 27.7, "molecules_in_the_cell": 1, "k_points": "3×4", "energy_of_the_equation_per_molecule_eV": {"rev-vdW-DF2": -2.81, "r²SCAN+rVV10": -2.94, "optB88-vdW": -3.46, "BEEF-vdW": -2.24}, "energy_per_area_in_rev-vdW-DF2_eV_per_nm²": -10.1, "change_of_work_function_eV": {"rev-vdW-DF2": -0.7, "r²SCAN+rVV10": -0.7, "optB88-vdW": -0.71, "BEEF-vdW": -0.71}, "tilt_of_each_tail_degrees": [52], "thickness_Å": 17.0, "gauche_bonds_within_the_cell's_tails": 0, "each_molecule's_bonds_to_the_face_Å": ["C–Ge 2.01"], "packings_relaxed_with_the_potential": 80, "DFT's_other_packings_above_it_eV_per_molecule": [0.01, 0.05]}], "between_the_densities": {"molecules_per_nm²_with_the_lowest_energy_per_molecule": {"rev-vdW-DF2": 4.81, "r²SCAN+rVV10": 4.81, "optB88-vdW": 4.81, "BEEF-vdW": 4.81}, "one_density_is_within_0.05_eV_of_the_lowest_in_every_method": true, "energy_of_each_added_molecule_eV": {"from 3.61 to 4.81 per nm²": {"rev-vdW-DF2": -3.0, "r²SCAN+rVV10": -3.1, "optB88-vdW": -3.7, "BEEF-vdW": -2.2}}, "note": "An added molecule's energy is a small difference between two layers, which magnifies their errors several times."}, "structure_of_one_layer": {"molecules_per_nm²": 3.61, "cell_Å": [[-0.0, 6.928, 0.0], [-4.0, 0.0, 0.0], [0.0, 0.0, 54.0]], "atoms_Å": ["Ge 0.00 0.00 2.54 held", "H 0.00 0.00 1.00 held", "Ge 0.00 2.31 3.36 held", "Ge -4.00 2.29 5.83", "Ge -2.00 1.14 6.70", "Ge -1.99 1.11 9.18", "Ge -3.99 6.86 9.99", "Ge -2.00 3.46 2.54 held", "H -2.00 3.46 1.00 held", "Ge -2.00 5.77 3.36 held", "Ge -2.00 5.78 5.81", "Ge -4.00 4.61 6.63", "Ge -4.01 4.60 9.07", "Ge -2.02 3.46 9.88", "H -2.02 3.59 11.44", "C -4.07 6.82 12.00", "C -3.85 8.24 12.53", "C -4.27 8.49 13.98", "C -4.26 9.99 14.29", "C -4.73 10.37 15.69", "C -4.93 11.87 15.87", "C -5.40 12.27 17.27", "C -5.68 13.76 17.43", "C -6.11 14.14 18.84", "C -6.46 15.62 19.00", "C -6.85 16.01 20.43", "C -7.24 17.48 20.58", "C -7.58 17.87 22.02", "C -8.00 19.33 22.17", "C -8.36 19.72 23.60", "C -8.77 21.18 23.76", "C -9.12 21.56 25.20", "C -9.52 23.03 25.36", "C -9.88 23.40 26.80", "C -10.30 24.87 26.95", "H -3.34 6.10 12.38", "H -5.07 6.44 12.26", "H -4.40 8.96 11.90", "H -2.78 8.51 12.41", "H -3.60 7.95 14.69", "H -5.29 8.09 14.15", "H -3.25 10.40 14.11", "H -4.91 10.50 13.55", "H -4.00 10.00 16.44", "H -5.68 9.85 15.92", "H -3.98 12.40 15.63", "H -5.66 12.23 15.12", "H -4.63 11.96 18.01", "H -6.31 11.69 17.52", "H -4.79 14.34 17.14", "H -6.47 14.06 16.71", "H -5.30 13.88 19.55", "H -6.99 13.53 19.14", "H -7.29 15.88 18.31", "H -5.60 16.24 18.67", "H -6.01 15.78 21.11", "H -7.69 15.37 20.76", "H -6.41 18.12 20.21", "H -8.10 17.69 19.92", "H -8.40 17.22 22.39", "H -6.71 17.67 22.67", "H -7.18 19.98 21.80", "H -8.87 19.53 21.51", "H -7.49 19.51 24.26", "H -9.17 19.06 23.96", "H -9.64 21.39 23.11", "H -7.96 21.83 23.39", "H -8.25 21.34 25.85", "H -9.94 20.91 25.56", "H -10.38 23.25 24.70", "H -8.70 23.67 25.01", "H -9.02 23.19 27.46", "H -10.70 22.75 27.15", "H -9.47 25.54 26.67", "H -11.16 25.10 26.30", "H -10.58 25.10 27.99"]}, "run_times": ["rev-vdW-DF2 relaxation of a molecule in VASP, with the learned potential PET-MAD-S choosing the steps, 2 runs (60 atoms): 548 to 688 s each on 32 vCPUs (AMD EPYC).", "single points of a molecule in VASP, in rev-vdW-DF2, optB88-vdW, BEEF-vdW (60 atoms): 480 s on 32 vCPUs (AMD EPYC).", "single points of a molecule in VASP, in r²SCAN+rVV10 (60 atoms): 526 s on 32 vCPUs (Intel Xeon).", "search over packings with the learned potential PET-MAD-S and D3 (144 atoms): 883 s on 32 vCPUs (AMD EPYC).", "rev-vdW-DF2 relaxation in VASP, with the learned potential PET-MAD-S choosing the steps, 6 runs (76 to 144 atoms): 500 to 3,905 s each on 32 vCPUs (AMD EPYC, Intel Xeon).", "rev-vdW-DF2 relaxation in VASP, with the learned potential PET-MAD-S choosing the steps, 4 runs (16 to 24 atoms): 379 to 1,211 s each on 16 vCPUs (AMD EPYC, Intel Xeon).", "single points in VASP, in rev-vdW-DF2, optB88-vdW, BEEF-vdW, 2 runs (76 to 144 atoms): 615 to 1,825 s each on 32 vCPUs (AMD EPYC, Intel Xeon).", "single points in VASP, in r²SCAN+rVV10, 4 runs (16 to 144 atoms): 398 to 1,084 s each on 32 vCPUs (AMD EPYC, Intel Xeon).", "single points in VASP, in rev-vdW-DF2, with spin, 2 runs (76 to 144 atoms): 374 to 1,319 s each on 32 vCPUs (AMD EPYC).", "single points in VASP, in rev-vdW-DF2, optB88-vdW, BEEF-vdW, 2 runs (16 to 24 atoms): 1,242 to 1,631 s each on 16 vCPUs (AMD EPYC).", "search over packings with the learned potential PET-MAD-S and D3 (76 atoms): 466 s on 16 vCPUs (AMD EPYC)."]}